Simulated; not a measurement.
{"material": "amorphous Al₅₅Si₄₅ oxynitride with 24% N", "family": "silicate, aluminate and oxynitride glasses", "design": {"Al": 55, "Mg": 0, "Sr": 0, "La": 0, "Y": 0, "Sc": 0, "Ta": 0, "Ti": 0, "nitrogen": 24}, "nominal_atomic_percent": {"Al": 21.65, "Si": 17.71, "O": 46.08, "N": 14.55}, "method": "One small cell of this glass, which a learned potential quenched from the melt. r²SCAN in the DFT code relaxed the atoms without spin, in a cell whose volume the potential had set, and HSE06 was run on the result. A gap lies between a cell's highest filled and lowest empty levels at Γ, so tail and defect states count. The formation energy is from the elements' crystals and O₂ and N₂ molecules, with no correction. The quench is many orders of magnitude faster than any real melt's, and the glass has no hydrogen or pores, so a deposited film may be denser or lighter. This composition may crystallise, unmix or lose nitrogen when it is really melted.", "check_against_measurements": "None of these values has been checked against measurements.", "atoms_in_the_cell": {"Al": 18, "N": 12, "O": 37, "Si": 14}, "shows_crystalline_order": false, "formation_energy_ev_per_atom": -2.484, "r2scan_gap_ev": 3.216, "hse06_gap_ev": 4.125, "relaxation": {"converged": true, "steps": 8, "energy_change_ev": -0.104, "largest_force_left_ev_per_angstrom": 0.01}, "structure_from_the_learned_potential": {"cubic_cell_side_angstrom": 9.915, "positions_angstrom": {"Al": [[9.067, 7.631, 3.822], [3.94, 8.411, 7.912], [2.76, 0.565, 3.04], [1.691, 9.03, 6.641], [5.467, 1.399, 3.234], [2.697, 0.334, 9.378], [6.732, 5.852, 5.526], [1.693, 5.814, 2.494], [1.172, 8.097, 1.321], [3.988, 7.196, 0.504], [6.01, 0.718, 7.394], [5.113, 0.223, 0.759], [3.675, 2.445, 5.588], [9.821, 9.253, 9.206], [9.108, 1.182, 7.4], [4.721, 9.264, 5.08], [2.1, 7.935, 4.299], [7.369, 1.382, 0.267]], "N": [[1.226, 1.514, 3.059], [0.031, 2.775, 7.786], [6.732, 0.44, 1.779], [9.208, 4.858, 9.654], [0.211, 4.546, 5.487], [4.052, 8.946, 9.808], [5.374, 6.133, 4.441], [9.845, 7.593, 9.87], [1.519, 5.136, 8.661], [8.983, 9.512, 3.664], [5.787, 1.272, 9.208], [4.246, 6.492, 8.623]], "O": [[2.171, 8.823, 2.738], [0.202, 9.587, 7.484], [5.174, 6.703, 1.662], [4.724, 8.514, 3.472], [8.278, 6.473, 5.062], [2.11, 2.6, 6.157], [8.998, 2.799, 2.682], [1.3, 9.698, 0.34], [4.892, 3.949, 8.846], [9.684, 1.752, 5.466], [7.19, 7.852, 3.116], [7.645, 5.061, 2.133], [9.375, 6.508, 7.424], [2.849, 9.884, 7.672], [2.728, 6.198, 3.896], [7.339, 3.156, 0.746], [3.222, 1.993, 9.382], [6.306, 5.338, 7.06], [0.582, 7.348, 5.183], [4.151, 1.067, 2.021], [6.338, 0.236, 4.348], [7.531, 1.017, 6.822], [3.978, 1.014, 4.495], [2.409, 6.734, 1.147], [1.364, 9.697, 4.994], [3.321, 5.47, 6.376], [0.702, 2.707, 0.493], [6.337, 2.906, 3.294], [4.747, 2.057, 7.004], [6.646, 5.686, 9.61], [1.412, 4.181, 2.417], [8.652, 0.65, 9.296], [4.033, 3.8, 4.567], [2.165, 7.515, 7.66], [3.247, 8.35, 5.586], [5.29, 9.108, 6.837], [0.351, 6.999, 2.666]], "Si": [[5.549, 5.375, 8.465], [0.074, 6.223, 8.936], [2.746, 5.975, 7.817], [9.72, 6.041, 5.903], [0.59, 3.105, 6.186], [0.664, 2.804, 2.138], [3.857, 5.369, 4.82], [0.244, 0.731, 4.242], [0.487, 3.704, 9.109], [4.583, 2.399, 8.666], [7.562, 3.441, 2.452], [7.369, 9.562, 3.176], [7.743, 4.847, 0.487], [5.586, 7.202, 3.114]]}}, "structure_relaxed_by_dft": {"cubic_cell_side_angstrom": 9.915, "positions_angstrom": {"Al": [[9.094, 7.653, 3.858], [3.93, 8.422, 7.909], [2.763, 0.574, 3.021], [1.66, 9.01, 6.633], [5.467, 1.395, 3.212], [2.67, 0.339, 9.352], [6.737, 5.9, 5.555], [1.701, 5.804, 2.497], [1.181, 8.095, 1.305], [3.979, 7.191, 0.506], [6.027, 0.727, 7.385], [5.112, 0.202, 0.75], [3.67, 2.448, 5.588], [9.8, 9.232, 9.196], [9.101, 1.181, 7.41], [4.705, 9.27, 5.09], [2.112, 7.936, 4.28], [7.369, 1.366, 0.249]], "N": [[1.226, 1.517, 3.051], [0.051, 2.759, 7.786], [6.733, 0.434, 1.769], [9.2, 4.841, 9.628], [0.26, 4.567, 5.513], [4.032, 8.942, 9.8], [5.388, 6.136, 4.449], [9.845, 7.582, 9.885], [1.495, 5.132, 8.646], [8.978, 9.527, 3.68], [5.779, 1.255, 9.202], [4.243, 6.487, 8.63]], "O": [[2.195, 8.828, 2.72], [0.173, 9.567, 7.474], [5.165, 6.712, 1.674], [4.704, 8.513, 3.482], [8.293, 6.491, 5.075], [2.119, 2.61, 6.162], [9.003, 2.81, 2.718], [1.289, 9.691, 0.324], [4.893, 3.932, 8.834], [9.686, 1.775, 5.451], [7.18, 7.86, 3.131], [7.655, 5.033, 2.107], [9.359, 6.52, 7.44], [2.832, 9.876, 7.651], [2.753, 6.203, 3.893], [7.37, 3.128, 0.74], [3.194, 2.001, 9.349], [6.316, 5.342, 7.072], [0.607, 7.376, 5.233], [4.154, 1.07, 2.003], [6.33, 0.241, 4.326], [7.529, 1.07, 6.803], [3.976, 1.02, 4.488], [2.4, 6.724, 1.141], [1.375, 9.709, 4.981], [3.325, 5.468, 6.386], [0.677, 2.711, 0.506], [6.348, 2.904, 3.287], [4.749, 2.049, 7.001], [6.638, 5.654, 9.62], [1.421, 4.171, 2.446], [8.642, 0.638, 9.278], [4.037, 3.807, 4.57], [2.178, 7.515, 7.688], [3.236, 8.344, 5.59], [5.296, 9.116, 6.833], [0.382, 7.018, 2.7]], "Si": [[5.535, 5.368, 8.473], [0.061, 6.219, 8.943], [2.734, 5.974, 7.826], [9.738, 6.051, 5.936], [0.597, 3.104, 6.191], [0.659, 2.813, 2.145], [3.859, 5.373, 4.837], [0.252, 0.746, 4.247], [0.492, 3.695, 9.104], [4.575, 2.378, 8.655], [7.565, 3.43, 2.442], [7.369, 9.562, 3.172], [7.749, 4.809, 0.464], [5.575, 7.215, 3.121]]}}, "run_times": ["a learned potential's quench at 7 K/ps in LAMMPS, 4 melts to a run, 4 runs (399 to 401 atoms): 4,212 to 4,991 s each on 4 vCPUs (AMD EPYC).", "a learned potential's quench of 6 small cells in LAMMPS (81 atoms): 264 s on 4 vCPUs (AMD EPYC).", "r²SCAN relaxation, 6 runs (79 to 81 atoms): 15 to 30 s each on 16 vCPUs (AMD EPYC).", "r²SCAN single point, 6 runs (79 to 81 atoms): 6 to 15 s each on 16 vCPUs (AMD EPYC, Intel Xeon).", "HSE06 single point, 6 runs (79 to 81 atoms): 11 to 38 s each on 16 vCPUs (AMD EPYC, Intel Xeon)."]}